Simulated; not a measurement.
{"formula": "La5Sn11", "space_group": "Immm", "property": "orbital make-up of the electronic states", "method": {"name": "r²SCAN, with Löwdin's projections of the states", "program": "our DFT code", "known_error": "In our tests on 61 crystals, our DFT code and VASP agreed within 0.05 eV on a centre and 1 point on a share nine times in ten, but another choice of orbitals often changes a share by 10 to 60% of itself, and typically moves a centre by 0.1 eV, or by 0.3 for an early metal's d and 0.7 for a metal's p."}, "notes": ["Our DFT code projects the states on free atoms' orbitals, made orthogonal by Löwdin's method, and our own script averages over energy, so counts and shares are approximate.", "A shell's centre is the mean energy of the middle 80% of its filled states, over all its element's atoms, and its marks are the means around their 10% and 90% points. Its count includes its share of the bonds, so a formally empty shell has one too.", "Energies are from the Fermi level, and states are counted down to −12 eV, or −17 for La 5d, Sn 5s and Sn 5p. A shell may have gaps between its marks, so its centre is a mean and needn't be a level. Weight in a distant band can pull a mark far out, and the centre too.", "Densities of states are of both spins, and are converged to about 5%, except beside narrow peaks and in dips. Those at the Fermi level are averaged over about 0.1 eV, so beside a steep edge they take in its tail.", "The rest of the states lies in shells that aren't named, such as most elements' outer s, or in no orbital, as between the atoms. Most metals' empty p shells aren't projected on, so their neighbours' counts and shares take in part of that weight.", "The d shell of La is wide enough to take in part of the neighbours' states, so its weight in the filled states and at the Fermi level can be too high.", "The f shell of La is empty in the free atom, so its count is mixed in from other states, and its weight in the filled states and at the Fermi level depends much on the projection.", "These states are calculated without spin–orbit coupling, which would split Sn 5p."], "structure": {"cell": {"a": 4.469, "b": 4.576, "c": 46.244}, "sites": [["La", "2a", 0, 0, 0], ["La", "4i", 0, 0, 0.3868], ["La", "4j", 0.5, 0, 0.3064], ["Sn", "2c", 0.5, 0.5, 0], ["Sn", "4i", 0, 0, 0.1334], ["Sn", "4i", 0, 0, 0.2488], ["Sn", "4j", 0.5, 0, 0.0577], ["Sn", "4j", 0.5, 0, 0.1745], ["Sn", "4j", 0.5, 0, 0.4433]], "relaxed_in": "r²SCAN", "starting_structure": "a guess, made by putting other elements into another crystal's structure, and relaxing or resizing it with learned potentials"}, "values": {"filled_shells": {"La 5d": {"electrons_per_atom": 2.3, "centre_eV": -1.97, "lower_mark_eV": -6.8, "upper_mark_eV": -0.4}, "La 4f": {"electrons_per_atom": 0.1, "centre_eV": -1.34, "lower_mark_eV": -4.8, "upper_mark_eV": -0.2}, "Sn 5s": {"electrons_per_atom": 1.4, "centre_eV": -6.89, "lower_mark_eV": -8.9, "upper_mark_eV": -3.5}, "Sn 5p": {"electrons_per_atom": 2.5, "centre_eV": -2.1, "lower_mark_eV": -6.2, "upper_mark_eV": -0.5}}, "states_at_the_fermi_level_per_eV_per_atom": 0.47, "mean_states_per_eV_per_atom_in_ranges_from_the_fermi_level": {"−1.5 to 0 eV": 0.79, "−0.3 to 0 eV": 0.5, "0 to 0.3 eV": 0.4, "0 to 1.5 eV": 0.52}, "shares_at_the_fermi_level_percent": {"Sn 5p": 51, "La 5d": 36, "La 4f": 5, "Sn 5s": 5, "the rest": 2}, "states_at_the_fermi_level_per_eV_per_atom_of_its_element": {"La 5d": 0.54, "La 4f": 0.081, "Sn 5s": 0.035, "Sn 5p": 0.35}}, "ground_state": {"method": "r²SCAN", "program": "our DFT code", "energy_above_hull_meV_per_atom": 24, "magnetic_order": "none"}, "notes_on_the_results": {"notes": ["Within 1.5 eV of the Fermi level the density of states, per eV and atom and averaged over about 0.1 eV, is highest (1.14) at −1.15 eV. It stays above half of that from −2.28 to −0.28 eV, which reaches beyond those 1.5 eV. Within 1.5 eV of the Fermi level it is lowest (0.33) at +0.30 eV."]}, "run_times": {"this_property": ["Our DFT code, r²SCAN single point with density of states (16 atoms, 8×8×8 k-mesh, 15×15×15 k-mesh for the density of states): 15 min on 16 vCPUs (Intel Xeon)."]}}